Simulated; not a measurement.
{"property": "segregation of a dopant, solute or vacancy to a planar fault", "host": "Nb", "host_structure": "bcc", "fault": "coherent twin boundary on (1 1 2)", "guest": "interstitial F", "series": ["Interstitials at the coherent twin boundary on (1 1 2) in bcc Nb"], "definition": "A segregation energy is that of the cell with the guest at a site, less that with it at the reference, 7.4 Å from the fault's middle. A negative one means that the fault binds the guest. The crystal is mirrored across the boundary. As the clean fault relaxed, its two sides moved 0.5 Å sideways from the ideal structure's.", "method": "r²SCAN, with plane waves and PAW, in a fixed periodic cell of 156 sites, in which the faults lie 18 Å apart and the guest 9.3 Å from its images. The learned potential PET-MAD, which knows no charge, relaxed 18 starts, in the empty spheres near the fault and far from it. r²SCAN relaxed every atom from 5 starts, among them the potential's lowest forms, keeping each start's symmetry, with each grain's centre held sideways. The plane waves faded out smoothly about a cutoff of 570 eV, with Gaussian smearing of 0.2 eV, and energies are taken to zero width. It was relaxed on 4×4×1 k-points, and its energy is on 7×6×2 (generalised). The DFT code's search for lower electronic states ran on each final structure, on the coarser mesh, and included magnetic ones. PBEsol and RPBE repeated the main sites as single points on r²SCAN's structures, at 510 and 510 eV. The structures were scaled by 0.991 for PBEsol and 1.008 for RPBE, which brings the pure host to that functional's own volume. There is no spin–orbit coupling, and no vibration or temperature. Neighbours are listed out to 3.49 Å, or to 1.22 times the nearest one's distance if that is more.", "known_errors": "These segregation energies haven't been checked against measurements. Wider or longer cells, or denser k-meshes, moved the energies of ten substitutional solutes in nonmagnetic elemental metals by 0.005 eV (5%) on average, and at most by 0.02. Larger cells weren't tried in compounds. A search with three times the starts and no symmetry changed one of 13 cases drawn at random, none of them an interstitial, by over 0.01 eV. That was Ni in TiN, by 0.06, which can leave its site in several directions. A metal's expansion is an estimate, corrected by the finer mesh's stress and a guessed stiffness, and can differ by 0.05 Å from its relaxed structure's.", "doubts": ["This cell is narrow for an interstitial's strain in a bcc metal, and no wider one was tried."], "segregation_energy_on_the_lowest_site_found_in_the_fault's_own_layers_eV": {"r2SCAN": -0.176, "PBEsol": -0.212, "RPBE": -0.184}, "agreement": "The methods agree on the sign. They span 0.036, or 19% of their mean size.", "sites": [{"height_ang": -0.66, "segregation_energy_eV": {"r2SCAN": -0.176, "PBEsol": -0.212, "RPBE": -0.184}, "r2SCAN": {"neighbours_ang": "1 Nb at 2.140, 1 Nb at 2.185, 1 Nb at 2.226, 3 Nb at 2.354", "bader_charge_e": -0.87, "segregation_on_the_coarser_mesh_eV": -0.171}}, {"height_ang": -1.38, "segregation_energy_eV": {"r2SCAN": 0.008}, "r2SCAN": {"neighbours_ang": "2 Nb at 2.116, 1 Nb at 2.255, 1 Nb at 2.341, 1 Nb at 2.421, 1 Nb at 2.486", "bader_charge_e": -0.87, "segregation_on_the_coarser_mesh_eV": 0.008}}, {"height_ang": -2.05, "segregation_energy_eV": {"r2SCAN": 0.388}, "r2SCAN": {"neighbours_ang": "2 Nb at 2.094, 2 Nb at 2.349, 1 Nb at 2.367, 1 Nb at 2.471", "bader_charge_e": -0.87, "segregation_on_the_coarser_mesh_eV": 0.402}}, {"height_ang": -4.75, "segregation_energy_eV": {"r2SCAN": 0.073}, "r2SCAN": {"neighbours_ang": "2 Nb at 2.103, 4 Nb at 2.362", "bader_charge_e": -0.87, "segregation_on_the_coarser_mesh_eV": 0.076}}, {"height_ang": -7.44, "role": "the reference", "stands_at_eV": 0.0, "r2SCAN": {"neighbours_ang": "2 Nb at 2.103, 1 Nb at 2.358, 2 Nb at 2.364, 1 Nb at 2.375", "bader_charge_e": -0.87}}], "relaxation_volume_at_the_reference_from_the_cell's_pressure_r2SCAN_ang3": 10.2, "clean_fault_r2SCAN": {"energy_mJ_per_m2": 239, "expansion_along_the_normal_ang": 0.03, "volume_for_each_site_ang3": 18.06}, "perfect_crystal_r2SCAN": {"space_group": "Im-3m (229)", "unstrained_cell_to_which_the_indices_refer": {"a_ang": 3.304, "b_ang": 3.304, "c_ang": 3.304, "alpha": 90.0, "beta": 90.0, "gamma": 90.0}, "bulk_modulus_at_fixed_shape_and_sites_GPa": 174}, "structures_r2SCAN": {"about": "The atoms are those nearest the guest, in Å from it, with z along the fault's normal.", "cell_ang": [[0.0, -9.344, 0.0], [8.583, 4.672, 0.0], [0.0, 0.0, 35.13]], "at_a_height_of_-0.66_ang": ["F 0.000 0.000 0.000", "Nb 1.259 0.000 -1.730", "Nb -1.507 0.000 1.582", "Nb 1.704 0.000 1.431", "Nb -1.856 0.000 -1.446", "Nb 0.163 -2.350 -0.024", "Nb 0.163 2.350 -0.024", "Nb -2.704 -2.302 -0.004", "Nb -2.704 2.302 -0.004", "Nb -0.468 -2.338 2.763", "Nb -0.468 2.338 2.763", "Nb -0.897 -2.326 -2.765", "Nb -0.897 2.326 -2.765", "Nb 3.033 -2.336 -0.028", "Nb 3.033 2.336 -0.028", "Nb 0.521 0.000 4.089", "Nb 1.988 -2.368 -2.783", "Nb 1.988 2.368 -2.783", "Nb 0.090 0.000 -4.186", "Nb 3.969 0.000 -1.426", "Nb 2.397 -2.311 2.745", "Nb 2.397 2.311 2.745", "Nb -4.254 0.000 1.404", "Nb -2.405 0.000 4.136", "Nb -3.329 -2.333 2.770", "Nb -3.329 2.333 2.770", "Nb -2.805 0.000 -4.099", "Nb 0.994 4.672 -1.402", "Nb -1.281 -4.672 1.339", "Nb 1.533 4.672 1.340"], "at_the_reference": ["F 0.000 0.000 0.000", "Nb -1.223 0.000 1.709", "Nb 1.211 0.000 -1.719", "Nb 1.916 0.000 1.374", "Nb -0.002 2.364 0.000", "Nb -0.002 -2.364 0.000", "Nb -1.937 0.000 -1.374", "Nb 2.867 -2.328 -0.013", "Nb 2.867 2.328 -0.013", "Nb -0.946 2.328 -2.711", "Nb -0.946 -2.328 -2.711", "Nb -2.874 2.329 0.013", "Nb -2.874 -2.329 0.013", "Nb 0.920 -2.328 2.733", "Nb 0.920 2.328 2.733", "Nb 1.951 -2.375 -2.763", "Nb 1.951 2.375 -2.763", "Nb 3.906 0.000 -1.395", "Nb -1.975 2.370 2.777", "Nb -1.975 -2.370 2.777", "Nb 0.031 0.000 -4.152", "Nb -0.078 0.000 4.152", "Nb -3.919 0.000 1.400", "Nb 2.811 0.000 4.069", "Nb 0.954 4.672 -1.346", "Nb -0.972 -4.672 1.359", "Nb -2.851 0.000 -4.064", "Nb 2.949 0.000 -4.158", "Nb -2.992 0.000 4.154", "Nb 3.760 -2.313 2.730"]}, "run_times": ["r²SCAN relaxation of the perfect crystal, in the DFT code (1 atoms): 10 s on 8 vCPUs (AMD EPYC).", "a search of a boundary's structures on the learned potential PET-MAD (26 atoms): 52 s on 16 vCPUs (AMD EPYC).", "r²SCAN relaxation of a fault, with single points of it and of the perfect crystal, in the DFT code (26 atoms): 2,596 s on 16 vCPUs (Intel Xeon).", "a search of a guest's sites and forms on the learned potential PET-MAD (156 atoms): 65 s on 16 vCPUs (AMD EPYC).", "r²SCAN runs of the wide cell without a guest, in the DFT code, 2 runs (156 atoms): 387 to 1,792 s each on 16 vCPUs (AMD EPYC, AMD EPYC 9755).", "r²SCAN relaxation and single point of a guest at one site, in the DFT code, 5 runs (157 atoms): 128 to 174 s each on one H100.", "PBEsol search for the perfect crystal's volume, in the DFT code (1 atoms): 4 s on 8 vCPUs (AMD EPYC).", "PBEsol single points on r²SCAN's structures, in the DFT code, 2 runs (157 atoms): 46 to 48 s each on one H100.", "RPBE search for the perfect crystal's volume, in the DFT code (1 atoms): 4 s on 8 vCPUs (AMD EPYC).", "RPBE single points on r²SCAN's structures, in the DFT code, 2 runs (157 atoms): 49 to 59 s each on one H100."]}